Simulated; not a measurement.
{"series": "Ordered monolayers: R = undecyl; bare Ag(111); 4.63 molecules per nm²", "what_changes": "the head", "about": "These values are gathered from the members' own records, and the series may have further members that aren't given here. A pair of members is compared in the methods that have both. The methods disagree on it if two put it in opposite orders, each by more than any stated margin, and it's otherwise too close to tell if one is within that margin. Signs are counted likewise. A percentage is null where the mean size is within the margin. Agreement between methods doesn't show that they're right.", "quantities": [{"quantity": "the energy of the equation, per molecule, in eV", "methods_and_checks": ["Plane-wave PAW DFT in VASP 6.6.1, at 0 K with no vibrations. rev-vdW-DF2 relaxed the structures, and r²SCAN+rVV10, optB88-vdW and BEEF-vdW are single points on those. These calculations missed our marks against measured monolayers, as their changes of work function are off by 69 to 87%, mostly too negative, and their energies are unchecked. A second, harder search of 55 random layers found a packing over 0.1 eV lower for 3 of them, by up to 0.3 eV (16%). It moved their changes of work function, which depend strongly on the packing, by about 0.14 eV (12%) on average, and by up to 1.6 eV."], "members": [{"member": "R–COOH → RCOO* + ½ H₂", "rev-vdW-DF2": -1.05, "r²SCAN+rVV10": -1.29, "optB88-vdW": -1.56, "BEEF-vdW": -0.68}, {"member": "R–PO(OH)₂ → RPO₃H* + ½ H₂", "rev-vdW-DF2": -1.88, "r²SCAN+rVV10": -2.21, "optB88-vdW": -2.43, "BEEF-vdW": -1.25}, {"member": "R–SH → RS* + ½ H₂", "rev-vdW-DF2": -1.56, "r²SCAN+rVV10": -1.73, "optB88-vdW": -1.95, "BEEF-vdW": -0.98}], "agreement": {"margin": 0.1, "all methods": {"on_each_member's_sign": {"agree": 3, "disagree": 0}, "on_each_pair's_order": {"agree": 3, "disagree": 0}}, "r²SCAN+rVV10 against rev-vdW-DF2": {"on_each_member's_sign": {"agree": 3, "disagree": 0}, "on_each_pair's_order": {"agree": 3, "disagree": 0}, "mean_difference": -0.247, "mean_absolute_difference_as_percent_of_the_mean_size": 16.5, "mean_absolute_difference_in_changes_between_members_as_percent_of_their_mean_size": 19.3}, "optB88-vdW against rev-vdW-DF2": {"on_each_member's_sign": {"agree": 3, "disagree": 0}, "on_each_pair's_order": {"agree": 3, "disagree": 0}, "mean_difference": -0.483, "mean_absolute_difference_as_percent_of_the_mean_size": 32.3, "mean_absolute_difference_in_changes_between_members_as_percent_of_their_mean_size": 19.3}, "BEEF-vdW against rev-vdW-DF2": {"on_each_member's_sign": {"agree": 3, "disagree": 0}, "on_each_pair's_order": {"agree": 3, "disagree": 0}, "mean_difference": 0.527, "mean_absolute_difference_as_percent_of_the_mean_size": 35.2, "mean_absolute_difference_in_changes_between_members_as_percent_of_their_mean_size": 31.3}}}, {"quantity": "the change of work function, in eV", "methods_and_checks": ["Plane-wave PAW DFT in VASP 6.6.1, at 0 K with no vibrations. rev-vdW-DF2 relaxed the structures, and r²SCAN+rVV10, optB88-vdW and BEEF-vdW are single points on those. These calculations missed our marks against measured monolayers, as their changes of work function are off by 69 to 87%, mostly too negative, and their energies are unchecked. A second, harder search of 55 random layers found a packing over 0.1 eV lower for 3 of them, by up to 0.3 eV (16%). It moved their changes of work function, which depend strongly on the packing, by about 0.14 eV (12%) on average, and by up to 1.6 eV."], "members": [{"member": "R–COOH → RCOO* + ½ H₂", "rev-vdW-DF2": -0.52, "r²SCAN+rVV10": -0.44, "optB88-vdW": -0.51, "BEEF-vdW": -0.28}, {"member": "R–PO(OH)₂ → RPO₃H* + ½ H₂", "rev-vdW-DF2": -0.72, "r²SCAN+rVV10": -0.66, "optB88-vdW": -0.72, "BEEF-vdW": -0.5}, {"member": "R–SH → RS* + ½ H₂", "rev-vdW-DF2": -0.62, "r²SCAN+rVV10": -0.52, "optB88-vdW": -0.62, "BEEF-vdW": -0.4}], "agreement": {"margin": 0.3, "all methods": {"on_each_member's_sign": {"agree": 2, "disagree": 0, "too_close_to_tell": 1}, "on_each_pair's_order": {"agree": 0, "disagree": 0, "too_close_to_tell": 3}}, "r²SCAN+rVV10 against rev-vdW-DF2": {"on_each_member's_sign": {"agree": 3, "disagree": 0}, "on_each_pair's_order": {"agree": 0, "disagree": 0, "too_close_to_tell": 3}, "mean_difference": 0.08, "mean_absolute_difference_as_percent_of_the_mean_size": 12.9, "mean_absolute_difference_in_changes_between_members_as_percent_of_their_mean_size": null}, "optB88-vdW against rev-vdW-DF2": {"on_each_member's_sign": {"agree": 3, "disagree": 0}, "on_each_pair's_order": {"agree": 0, "disagree": 0, "too_close_to_tell": 3}, "mean_difference": 0.00333, "mean_absolute_difference_as_percent_of_the_mean_size": 0.5, "mean_absolute_difference_in_changes_between_members_as_percent_of_their_mean_size": null}, "BEEF-vdW against rev-vdW-DF2": {"on_each_member's_sign": {"agree": 2, "disagree": 0, "too_close_to_tell": 1}, "on_each_pair's_order": {"agree": 0, "disagree": 0, "too_close_to_tell": 3}, "mean_difference": 0.227, "mean_absolute_difference_as_percent_of_the_mean_size": 36.6, "mean_absolute_difference_in_changes_between_members_as_percent_of_their_mean_size": null}}}]}